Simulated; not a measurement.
{"formula": "Sr6MnN5", "space_group": "P6_3/mcm", "property": "Bader charges", "method": {"name": "r²SCAN, with Bader's analysis of the density", "program": "our DFT code", "known_error": "In our tests on over 100 crystals, our DFT code's and VASP's mean charges of an element differed by 0.01 e in the median, and by about 0.3 e at most, in perchlorates, where our DFT code's match a calculation with all the electrons."}, "notes": ["Sites are numbered by element in the order of the structure's list, and are given only where an element's atoms differ by 0.05 e or more.", "A Bader charge is not an oxidation state: in a salt it's usually smaller, and in an alloy it also counts how the atoms share the space.", "Our own script averages the atoms' charges, and gives any maximum of the density on a bond between two like atoms of a non-metal or metalloid to those atoms.", "The remaining notes are on the crystal's structure and ground state.", "r²SCAN can choose the wrong magnetic order, or give one to a crystal that really has none."], "caution": "The crystal's structure or ground state is in some doubt; see the notes after the results.", "structure": {"cell": {"a": 6.593, "c": 13.14}, "sites": [["Sr", "12k", 0.3943, 0, 0.1202], ["Mn", "2a", 0, 0, 0.25], ["N", "4d", "1/3", "2/3", 0], ["N", "6g", 0.7293, 0, 0.25]], "relaxed_in": "r²SCAN", "starting_structure": "a guess, made by putting other elements into another crystal's structure, and relaxing or resizing it with learned potentials"}, "values": {"mean_charges_e": {"Sr": 1.4, "Mn": 0.8, "N": -1.84}, "charges_of_unlike_sites_e": {"N1": -2.02, "N2": -1.72}, "mean_basin_volumes_Å3": {"Sr": 19.8, "Mn": 20.4, "N": 21.6}}, "ground_state": {"method": "r²SCAN", "program": "our DFT code", "energy_above_hull_meV_per_atom": 11, "magnetic_order": "antiferromagnetic"}, "notes_on_the_results": {"notes": ["The remaining notes are on the crystal's structure and ground state.", "Without a U, the gap in r²SCAN of a compound with moments on an open d shell can be several times too narrow."]}, "run_times": {"this_property": ["Our DFT code, r²SCAN single point with Bader charges (48 atoms, 54 k-points, spin-polarised): 64 s on 16 vCPUs (AMD EPYC)."]}}